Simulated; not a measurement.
{"formula": "Cs2Cu2CrS4", "space_group": "P4_2/mcm", "property": "Bader charges", "method": {"name": "r²SCAN, with Bader's analysis of the density", "program": "our DFT code", "known_error": "In our tests on over 100 crystals, our DFT code's and VASP's mean charges of an element differed by 0.01 e in the median, and by about 0.3 e at most, in perchlorates, where our DFT code's match a calculation with all the electrons."}, "notes": ["A Bader charge is not an oxidation state: in a salt it's usually smaller, and in an alloy it also counts how the atoms share the space.", "Our own script averages the atoms' charges, and gives any maximum of the density on a bond between two like atoms of a non-metal or metalloid to those atoms.", "The remaining notes are on the crystal's structure and ground state.", "r²SCAN can choose the wrong magnetic order, or give one to a crystal that really has none."], "caution": "The crystal's structure or ground state is in some doubt; see the notes after the results.", "structure": {"cell": {"a": 5.69, "c": 13.614}, "sites": [["Cs", "4i", 0.2623, 0.2623, 0], ["Cu", "4e", 0, 0.5, 0.25], ["Cr", "2b", 0, 0, 0.25], ["S", "8o", 0.2309, 0.2309, 0.3376]], "relaxed_in": "r²SCAN", "starting_structure": "a guess, made by putting other elements into another crystal's structure, and relaxing or resizing it with learned potentials"}, "values": {"mean_charges_e": {"Cs": 0.8, "Cu": 0.53, "Cr": 1.31, "S": -0.99}, "mean_basin_volumes_Å3": {"Cs": 34.3, "Cu": 14.0, "Cr": 10.1, "S": 28.4}}, "ground_state": {"method": "r²SCAN", "program": "our DFT code", "energy_above_hull_meV_per_atom": 0, "magnetic_order": "ferromagnetic", "kind_of_order_is_decided_in_this_method": false}, "notes_on_the_results": {"notes": ["The remaining notes are on the crystal's structure and ground state.", "The magnetic order is undecided, since the lowest states are too close to rank with confidence.", "The gap depends on the order: in r²SCAN and on the same k-points, another state, with opposed spins and no net moment, has a gap that is 0.15 eV wider.", "Without a U, the gap in r²SCAN of a compound with moments on an open d shell can be several times too narrow."]}, "run_times": {"this_property": ["Our DFT code, r²SCAN single point with Bader charges (18 atoms, 100 k-points, spin-polarised): 29 s on 16 vCPUs (Intel Xeon)."]}}